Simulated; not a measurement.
{"subject": "Diffusion of H along the Σ3 (111)[1-10] symmetric tilt boundary of Mo (bcc)", "series": ["Solutes and the host's own atoms diffusing along the Σ3 (111)[1-10] symmetric tilt boundary of Mo (bcc), in which the moving element changes", "Diffusion of H along grain boundaries of Mo (bcc), in which the boundary changes", "Diffusion of H along the Σ3 (111)[1-10] symmetric tilt boundary of metals, in which the host changes"], "method": "Plane-wave PAW r²SCAN, at a cutoff of 510 eV, with no spin–orbit coupling, zero-point energy, tunnelling or entropy. The periodic cell has 120 sites and one defect, 8.9 Å from its images. Its size is fixed, as are the atoms at its second boundary, 13.9 Å away. The perfect crystal's cell has 128 sites, and meshes that are about as dense. A learned potential proposed the defect's forms and the hops between them, some of several atoms at once, within about 4.5 Å of the boundary. An optimiser of ours then relaxed on r²SCAN's forces the forms that might be lowest, and the forms and saddles of the lowest routes, aiming at 0.03 eV/Å, on 6 k-points and with a Gaussian smearing of 0.25 eV. Those runs had no spin. Hops in which atoms pass from site to site in a ring round the cell were left out. Each relaxed hop was traced from end to end, in steps that move no atom by more than about 0.7 Å, so a short one may have no points but its ends and its top. No frequencies were calculated. Each energy is a single point on 30 k-points, with a search for lower electronic states, extrapolated from a smearing of 0.15 eV. There the program solves a few k-points and interpolates to the rest, and the search's trials take a coarser mesh. The other methods are such single points on r²SCAN's deciding structures, on 30 k-points, scaled to their own volume of Mo: PBEsol (480 eV, lengths × 0.9932) and RPBE (480 eV, lengths × 1.008). Lengths, charges and moments are r²SCAN's. A route is a chain of hops that carries H on without end, at least partly along the named direction, and its migration barrier is its highest point over that defect's lowest form. Each activation energy counts from the lowest state in its own cell, so where the boundary binds the mover it can have a higher one than the crystal and still carry more. An activation energy adds the cost of forming that defect from the lowest state of H in the same cell, with the host's atoms taken from or given to the perfect crystal. H was made to travel only as an interstitial.", "known_errors": "In random cases without a gap, a second search, twice as hard and on another potential, changed the easiest direction's value by 0.03 eV on average (2% of the mean value), and by over 0.1 eV in 4 of 32, and the other direction's by 0.02 eV on average (1% of the mean value), and by over 0.1 eV in 3 of 32. In tests, mostly of metals' grain boundaries, a new search in a cell of about twice the area changed the easiest direction's value by 0.15 eV on average (8% of the mean value), and by over 0.1 eV in 7 of 12, and the other direction's by 0.13 eV on average (6% of the mean value), and by over 0.1 eV in 3 of 11. One ordered boundary or interface at 0 K isn't a real one, which is more disordered and has many routes.", "lab_check": "This sort missed its lab check, of activation energies in metals. Differences between guests in one metal were off by 0.41 eV, or 148% of their measured size. Differences between metals' self-diffusion were off by 0.50 eV, or 54% of their measured size. Most guests' measurements are of the triple product, which includes segregation, and were compared with the route's top over the guest in the perfect crystal. The median of three of our higher-energy boundaries stood for a polycrystal. Each was taken in its easiest direction, though a real polycrystal needs the harder ones too.", "clean_boundary": {"method": "r²SCAN", "crystal": "bcc", "sigma": 3, "disorientation_deg": 60.0, "energy_J_m2": 2.026, "excess_volume_A": 0.26, "work_of_separation_J_m2": 4.41, "roomiest_hole_radius_A": 2.1, "roomiest_hole_radius_in_the_bulk_A": 1.76, "repeat_in_coincidence_cells": 1, "found_by": "A search of 2,861 trials on interatomic potentials, ranked by the learned PET-MAD, varied the grains' slide, the boundary's number of atoms and its repeat, at the crystal's composition. r²SCAN relaxed the lowest candidates, and this is the lowest of those that ended soundly, or the simplest that ties with it. Another form lies within 3% of its energy."}, "in_the_perfect_crystal": [{"defect": "H on a site", "searched": {"PET-MAD": {"starts": 5, "forms": 1}, "r²SCAN": {"forms": 1}}, "forms": [{"form": "A", "H": {"neighbours_A": {"Mo": [1.88, 2.21, 2.23, 2.26, 2.28]}, "next_atom_beyond_those_A": 3.34, "Voronoi_volume_A3": 13.6, "from_the_nearest_Mo_site_A": 1.26, "Bader_charge_e": -0.41}, "over_the_lowest_form_eV": {"r²SCAN": 0.0}}], "lowest_form_over_the_lowest_state_of_H_here_eV": {"r²SCAN": 2.03, "PBEsol": 1.92, "RPBE": 1.8}}, {"defect": "H as an interstitial", "searched": {"PET-MAD": {"starts": 18, "forms": 1, "paths": 12}, "r²SCAN": {"forms": 1, "paths": 2, "further_tops_looked_at": 1}}, "forms": [{"form": "A", "H": {"neighbours_A": {"Mo": [1.83, 1.83, 1.83, 1.83]}, "next_atom_beyond_those_A": 2.85, "Voronoi_volume_A3": 8.8, "Bader_charge_e": -0.56}, "over_the_lowest_form_eV": {"r²SCAN": 0.0}}], "lowest_form_over_the_lowest_state_of_H_here_eV": {"r²SCAN": 0.0, "PBEsol": 0.0, "RPBE": 0.0}, "main_hops": [{"hop": 1, "between_forms": ["A", "A"], "atoms_that_move_A": [["H", 1.11]], "H_at_the_top": {"neighbours_A": {"Mo": [1.77, 1.77, 1.82]}, "next_atom_beyond_those_A": 2.28, "Voronoi_volume_A3": 8.8, "Bader_charge_e": -0.54}, "top_over_its_two_ends_eV": {"r²SCAN": [0.17, 0.17]}, "top_over_the_lowest_form_eV": {"r²SCAN": 0.17}}], "lowest_route_in_any_direction": {"hops_in_a_repeat": 3, "repeat_A": 2.74, "highest_hop": 1, "migration_barrier_eV": {"r²SCAN": 0.17, "PBEsol": 0.16, "RPBE": 0.16}}}], "at_the_boundary": [{"defect": "H on a site", "searched": {"PET-MAD": {"starts": 25, "forms": 9}, "r²SCAN": {"forms": 2}}, "forms": [{"form": "A", "H": {"height_A": 1.37, "neighbours_A": {"Mo": [1.95, 2.02, 2.15, 2.15]}, "next_atom_beyond_those_A": 2.49, "Voronoi_volume_A3": 11.7, "from_the_nearest_Mo_site_A": 1.11, "Bader_charge_e": -0.46}, "over_the_lowest_form_eV": {"r²SCAN": 0.0}}], "lowest_form_over_the_lowest_state_of_H_here_eV": {"r²SCAN": 1.03, "PBEsol": 1.04, "RPBE": 0.97}}, {"defect": "H as an interstitial", "searched": {"PET-MAD": {"starts": 121, "forms": 53, "paths": 412}, "r²SCAN": {"forms": 9, "paths": 9, "further_tops_looked_at": 4}}, "forms": [{"form": "A", "H": {"height_A": 0.01, "neighbours_A": {"Mo": [2.02, 2.02, 2.19, 2.21, 2.21, 2.27]}, "next_atom_beyond_those_A": 3.35, "Voronoi_volume_A3": 10.7, "Bader_charge_e": -0.45}, "over_the_lowest_form_eV": {"r²SCAN": 0.0}}, {"form": "B", "H": {"height_A": 0.04, "neighbours_A": {"Mo": [2.0, 2.04, 2.11, 2.15, 2.27, 2.37]}, "next_atom_beyond_those_A": 3.31, "Voronoi_volume_A3": 10.7, "Bader_charge_e": -0.45}, "over_the_lowest_form_eV": {"r²SCAN": 0.0}}, {"form": "C", "H": {"height_A": 0.04, "neighbours_A": {"Mo": [1.99, 2.05, 2.09, 2.14, 2.28, 2.39]}, "next_atom_beyond_those_A": 3.22, "Voronoi_volume_A3": 10.7, "Bader_charge_e": -0.45}, "over_the_lowest_form_eV": {"r²SCAN": 0.0}}, {"form": "D", "H": {"height_A": 1.25, "neighbours_A": {"Mo": [1.84, 1.89, 1.92, 1.92]}, "next_atom_beyond_those_A": 2.64, "Voronoi_volume_A3": 10.1, "Bader_charge_e": -0.54}, "over_the_lowest_form_eV": {"r²SCAN": 0.38}}, {"form": "E", "H": {"height_A": 1.26, "neighbours_A": {"Mo": [1.84, 1.89, 1.92, 1.92]}, "next_atom_beyond_those_A": 2.65, "Voronoi_volume_A3": 10.0, "Bader_charge_e": -0.54}, "over_the_lowest_form_eV": {"r²SCAN": 0.39}}, {"form": "F", "H": {"height_A": 1.29, "neighbours_A": {"Mo": [1.83, 1.89, 1.9, 1.91]}, "next_atom_beyond_those_A": 2.67, "Voronoi_volume_A3": 9.9, "Bader_charge_e": -0.55}, "over_the_lowest_form_eV": {"r²SCAN": 0.42}}, {"form": "G", "H": {"height_A": 1.29, "neighbours_A": {"Mo": [1.83, 1.89, 1.9, 1.9]}, "next_atom_beyond_those_A": 2.68, "Voronoi_volume_A3": 9.9, "Bader_charge_e": -0.55}, "over_the_lowest_form_eV": {"r²SCAN": 0.43}}], "lowest_form_over_the_lowest_state_of_H_here_eV": {"r²SCAN": 0.0, "PBEsol": 0.0, "RPBE": 0.0}, "main_hops": [{"hop": 1, "between_forms": ["A", "C"], "atoms_that_move_A": [["H", 1.84]], "H_at_the_top": {"height_A": 0.07, "neighbours_A": {"Mo": [1.89, 2.03, 2.08]}, "next_atom_beyond_those_A": 2.52, "Voronoi_volume_A3": 11.3, "Bader_charge_e": -0.43}, "top_over_its_two_ends_eV": {"r²SCAN": [0.23, 0.23]}, "top_over_the_lowest_form_eV": {"r²SCAN": 0.23}}, {"hop": 2, "between_forms": ["A", "B"], "atoms_that_move_A": [["H", 1.67]], "H_at_the_top": {"height_A": 0.06, "neighbours_A": {"Mo": [1.89, 2.03, 2.08]}, "next_atom_beyond_those_A": 2.53, "Voronoi_volume_A3": 11.3, "Bader_charge_e": -0.43}, "top_over_its_two_ends_eV": {"r²SCAN": [0.23, 0.23]}, "top_over_the_lowest_form_eV": {"r²SCAN": 0.23}}, {"hop": 3, "between_forms": ["A", "D"], "atoms_that_move_A": [["H", 1.66]], "H_at_the_top": {"height_A": 0.9, "neighbours_A": {"Mo": [1.8, 1.84, 1.88]}, "next_atom_beyond_those_A": 2.34, "Voronoi_volume_A3": 10.6, "Bader_charge_e": -0.49}, "top_over_its_two_ends_eV": {"r²SCAN": [0.46, 0.08]}, "top_over_the_lowest_form_eV": {"r²SCAN": 0.46}}, {"hop": 4, "between_forms": ["A", "E"], "atoms_that_move_A": [["H", 1.69]], "H_at_the_top": {"height_A": 0.91, "neighbours_A": {"Mo": [1.8, 1.84, 1.88]}, "next_atom_beyond_those_A": 2.34, "Voronoi_volume_A3": 10.6, "Bader_charge_e": -0.5}, "top_over_its_two_ends_eV": {"r²SCAN": [0.46, 0.08]}, "top_over_the_lowest_form_eV": {"r²SCAN": 0.46}}, {"hop": 5, "between_forms": ["F", "B"], "atoms_that_move_A": [["H", 1.8]], "H_at_the_top": {"height_A": 0.93, "neighbours_A": {"Mo": [1.79, 1.83, 1.86]}, "next_atom_beyond_those_A": 2.33, "Voronoi_volume_A3": 10.5, "Bader_charge_e": -0.51}, "top_over_its_two_ends_eV": {"r²SCAN": [0.09, 0.51]}, "top_over_the_lowest_form_eV": {"r²SCAN": 0.51}}, {"hop": 6, "between_forms": ["C", "G"], "atoms_that_move_A": [["H", 1.63]], "H_at_the_top": {"height_A": 0.92, "neighbours_A": {"Mo": [1.79, 1.83, 1.85]}, "next_atom_beyond_those_A": 2.33, "Voronoi_volume_A3": 10.5, "Bader_charge_e": -0.51}, "top_over_its_two_ends_eV": {"r²SCAN": [0.53, 0.1]}, "top_over_the_lowest_form_eV": {"r²SCAN": 0.53}}, {"hop": 7, "between_forms": ["F", "E"], "atoms_that_move_A": [["H", 1.26]], "H_at_the_top": {"height_A": 1.32, "neighbours_A": {"Mo": [1.81, 1.81, 1.82]}, "next_atom_beyond_those_A": 2.35, "Voronoi_volume_A3": 9.9, "Bader_charge_e": -0.54}, "top_over_its_two_ends_eV": {"r²SCAN": [0.16, 0.2]}, "top_over_the_lowest_form_eV": {"r²SCAN": 0.58}}, {"hop": 8, "between_forms": ["G", "D"], "atoms_that_move_A": [["H", 1.25]], "H_at_the_top": {"height_A": 1.31, "neighbours_A": {"Mo": [1.81, 1.81, 1.82]}, "next_atom_beyond_those_A": 2.34, "Voronoi_volume_A3": 9.9, "Bader_charge_e": -0.54}, "top_over_its_two_ends_eV": {"r²SCAN": [0.15, 0.21]}, "top_over_the_lowest_form_eV": {"r²SCAN": 0.59}}], "lowest_route_along_[1-10]": {"hops_in_a_repeat": 4, "repeat_A": {"[1-10]": 4.46, "[11-2]": 0.0}, "highest_hop": 7, "migration_barrier_eV": {"r²SCAN": 0.58, "PBEsol": 0.64, "RPBE": 0.55}}, "lowest_route_along_[11-2]": {"hops_in_a_repeat": 4, "repeat_A": {"[1-10]": 2.23, "[11-2]": 3.86}, "highest_hop": 8, "migration_barrier_eV": {"r²SCAN": 0.59, "PBEsol": 0.64, "RPBE": 0.55}}}], "result": {"in the perfect crystal": {"carried_in_r²SCAN_by": "H as an interstitial", "activation_energy_eV": {"r²SCAN": 0.17, "PBEsol": 0.16, "RPBE": 0.16}}, "along [1-10]": {"carried_in_r²SCAN_by": "H as an interstitial", "activation_energy_eV": {"r²SCAN": 0.58, "PBEsol": 0.64, "RPBE": 0.55}}, "along [11-2]": {"carried_in_r²SCAN_by": "H as an interstitial", "activation_energy_eV": {"r²SCAN": 0.59, "PBEsol": 0.64, "RPBE": 0.55}}, "segregation_energy_eV_negative_if_bound": {"r²SCAN": -0.93, "PBEsol": -0.98, "RPBE": -0.88}, "easiest_top_over_the_lowest_state_in_the_perfect_crystal_eV": {"r²SCAN": -0.35, "PBEsol": -0.34, "RPBE": -0.33}, "easiest_direction_less_the_perfect_crystal_eV": {"r²SCAN": 0.41, "PBEsol": 0.48, "RPBE": 0.39}, "agreement": "The methods agree on the sign. In r²SCAN, PBEsol and RPBE the activation energy is higher along the boundary. They span 0.09 eV, or 19% of the largest.", "with_the_segregation_energy_counted": {"about": "That difference plus the segregation energy is the change in the activation energy of the flux of H, while it's dilute and in equilibrium with the perfect crystal. A strongly bound one soon fills its sites, and then gains less.", "easiest_direction_less_the_perfect_crystal_eV": {"r²SCAN": -0.52, "PBEsol": -0.5, "RPBE": -0.49}, "agreement": "The methods agree on the sign. In r²SCAN, PBEsol and RPBE that flux has a lower activation energy along the boundary. They span 0.03 eV, or 6% of the largest."}, "log10_rates": {"about": "The common logarithm of (kT/h) exp(−E/kT), per second, with that activation energy as E. The prefactor is assumed, and entropies and correlation are left out, so it may be off by a few powers of ten.", "at_100_C": {"easiest direction": {"r²SCAN": 5.1, "PBEsol": 4.2, "RPBE": 5.5, "spread": 1.3}, "perfect crystal": {"r²SCAN": 10.6, "PBEsol": 10.7, "RPBE": 10.7, "spread": 0.1}}, "at_400_C": {"easiest direction": {"r²SCAN": 8.8, "PBEsol": 8.4, "RPBE": 9.0, "spread": 0.6}, "perfect crystal": {"r²SCAN": 11.9, "PBEsol": 11.9, "RPBE": 11.9, "spread": 0.0}}}}, "structures": {"of": "H as an interstitial, at the boundary, relaxed in r²SCAN", "cell_A": [[8.9117, 0.0, 0.0], [4.4559, 7.7178, 0.0], [0.0, 0.0, 27.8113]], "boundary_at_z_A": 13.91, "symbols": "Mo Mo Mo Mo Mo Mo Mo Mo Mo Mo Mo Mo Mo Mo Mo Mo Mo Mo Mo Mo Mo Mo Mo Mo Mo Mo Mo Mo Mo Mo Mo Mo Mo Mo Mo Mo Mo Mo Mo Mo Mo Mo Mo Mo Mo Mo Mo Mo Mo Mo Mo Mo Mo Mo Mo Mo Mo Mo Mo Mo Mo Mo Mo Mo Mo Mo Mo Mo Mo Mo Mo Mo Mo Mo Mo Mo Mo Mo Mo Mo Mo Mo Mo Mo Mo Mo Mo Mo Mo Mo Mo Mo Mo Mo Mo Mo Mo Mo Mo Mo Mo Mo Mo Mo Mo Mo Mo Mo Mo Mo Mo Mo Mo Mo Mo Mo Mo Mo Mo Mo H", "lowest_form_A": [[3.34, 1.93, 0.01], [1.06, 0.78, 1.22], [5.52, 3.34, 1.92], [5.62, 3.09, 25.91], [1.17, 0.51, 26.6], [5.57, 5.79, 0.01], [3.29, 4.64, 1.22], [7.74, 7.2, 1.92], [7.85, 6.95, 25.91], [3.4, 4.37, 26.6], [7.8, 1.93, 0.01], [5.51, 0.78, 1.22], [9.97, 3.34, 1.92], [10.08, 3.09, 25.91], [5.63, 0.51, 26.6], [10.03, 5.79, 0.01], [7.74, 4.64, 1.22], [12.2, 7.2, 1.92], [12.31, 6.95, 25.91], [7.85, 4.37, 26.6], [3.29, 2.06, 2.86], [1.06, 0.76, 3.79], [5.52, 3.34, 4.68], [3.29, 2.05, 5.58], [1.06, 0.76, 6.5], [5.52, 3.33, 7.41], [3.29, 2.05, 8.32], [1.06, 0.76, 9.23], [5.52, 3.32, 10.12], [3.29, 2.04, 11.05], [1.07, 0.74, 11.99], [5.53, 3.31, 12.69], [3.35, 1.93, 13.92], [5.62, 3.11, 15.13], [1.15, 0.55, 15.84], [3.38, 1.82, 16.78], [5.62, 3.11, 17.71], [1.16, 0.53, 18.6], [3.39, 1.82, 19.5], [5.62, 3.1, 20.42], [1.17, 0.52, 21.32], [3.4, 1.8, 22.24], [5.62, 3.09, 23.15], [1.17, 0.52, 24.03], [3.4, 1.8, 24.97], [5.51, 5.92, 2.86], [3.29, 4.62, 3.79], [7.74, 7.2, 4.68], [5.52, 5.91, 5.58], [3.29, 4.62, 6.5], [7.75, 7.19, 7.41], [5.52, 5.9, 8.32], [3.29, 4.61, 9.23], [7.75, 7.18, 10.11], [5.52, 5.9, 11.05], [3.3, 4.6, 11.99], [7.73, 7.16, 12.68], [5.56, 5.78, 13.91], [7.82, 6.96, 15.14], [3.38, 4.4, 15.83], [5.62, 5.68, 16.77], [7.84, 6.96, 17.71], [3.39, 4.39, 18.59], [5.62, 5.67, 19.5], [7.85, 6.96, 20.42], [3.39, 4.38, 21.32], [5.62, 5.66, 22.24], [7.85, 6.95, 23.15], [3.39, 4.38, 24.03], [5.63, 5.65, 24.97], [7.74, 2.06, 2.86], [5.52, 0.76, 3.79], [9.97, 3.34, 4.68], [7.74, 2.05, 5.58], [5.52, 0.76, 6.5], [9.98, 3.33, 7.4], [7.75, 2.05, 8.33], [5.52, 0.76, 9.23], [9.98, 3.32, 10.12], [7.76, 2.04, 11.05], [5.53, 0.74, 11.96], [9.99, 3.32, 12.69], [7.8, 1.93, 13.91], [10.08, 3.11, 15.13], [5.62, 0.55, 15.87], [7.85, 1.82, 16.77], [10.07, 3.11, 17.7], [5.62, 0.53, 18.59], [7.85, 1.81, 19.5], [10.08, 3.1, 20.42], [5.62, 0.52, 21.32], [7.85, 1.8, 22.24], [10.08, 3.09, 23.15], [5.62, 0.52, 24.03], [7.85, 1.8, 24.97], [9.97, 5.92, 2.86], [7.75, 4.62, 3.79], [12.2, 7.2, 4.68], [9.97, 5.91, 5.58], [7.75, 4.62, 6.5], [12.2, 7.19, 7.41], [9.98, 5.91, 8.32], [7.75, 4.62, 9.23], [12.21, 7.18, 10.12], [9.98, 5.89, 11.04], [7.76, 4.59, 11.99], [12.22, 7.18, 12.69], [10.03, 5.8, 13.91], [12.3, 6.97, 15.13], [7.84, 4.4, 15.83], [10.07, 5.68, 16.77], [12.3, 6.97, 17.71], [7.85, 4.39, 18.6], [10.08, 5.67, 19.5], [12.3, 6.96, 20.42], [7.85, 4.38, 21.32], [10.08, 5.66, 22.24], [12.31, 6.95, 23.15], [7.85, 4.38, 24.03], [10.08, 5.66, 24.97], [9.17, 7.83, 13.92]], "top_of_the_easiest_route_A": [[3.34, 1.93, 0.01], [1.06, 0.78, 1.22], [5.52, 3.34, 1.92], [5.62, 3.09, 25.91], [1.17, 0.51, 26.6], [5.57, 5.79, 0.01], [3.29, 4.64, 1.22], [7.74, 7.2, 1.92], [7.85, 6.95, 25.91], [3.4, 4.37, 26.6], [7.8, 1.93, 0.01], [5.51, 0.78, 1.22], [9.97, 3.34, 1.92], [10.08, 3.09, 25.91], [5.63, 0.51, 26.6], [10.03, 5.79, 0.01], [7.74, 4.64, 1.22], [12.2, 7.2, 1.92], [12.31, 6.95, 25.91], [7.85, 4.37, 26.6], [3.29, 2.06, 2.86], [1.06, 0.77, 3.79], [5.52, 3.35, 4.68], [3.29, 2.06, 5.57], [1.06, 0.78, 6.5], [5.52, 3.35, 7.4], [3.29, 2.06, 8.32], [1.06, 0.77, 9.22], [5.52, 3.34, 10.12], [3.29, 2.06, 11.01], [1.06, 0.76, 11.97], [5.52, 3.33, 12.7], [3.33, 2.02, 13.76], [5.63, 3.1, 15.14], [1.14, 0.52, 15.83], [3.39, 1.82, 16.81], [5.62, 3.09, 17.72], [1.17, 0.51, 18.59], [3.39, 1.8, 19.52], [5.62, 3.08, 20.42], [1.17, 0.51, 21.33], [3.4, 1.79, 22.25], [5.62, 3.08, 23.15], [1.17, 0.52, 24.04], [3.4, 1.79, 24.97], [5.51, 5.92, 2.86], [3.29, 4.63, 3.79], [7.74, 7.21, 4.68], [5.52, 5.92, 5.58], [3.29, 4.64, 6.5], [7.75, 7.21, 7.4], [5.52, 5.92, 8.32], [3.29, 4.64, 9.22], [7.75, 7.2, 10.11], [5.53, 5.92, 11.05], [3.3, 4.63, 11.97], [7.75, 7.22, 12.67], [5.57, 5.78, 13.92], [7.84, 6.86, 15.11], [3.39, 4.38, 15.83], [5.61, 5.66, 16.78], [7.85, 6.94, 17.72], [3.39, 4.37, 18.6], [5.62, 5.66, 19.5], [7.85, 6.94, 20.42], [3.39, 4.37, 21.33], [5.62, 5.65, 22.24], [7.85, 6.94, 23.15], [3.4, 4.37, 24.04], [5.63, 5.65, 24.97], [7.74, 2.06, 2.86], [5.52, 0.77, 3.79], [9.97, 3.35, 4.68], [7.74, 2.06, 5.58], [5.52, 0.78, 6.5], [9.98, 3.35, 7.4], [7.75, 2.07, 8.32], [5.52, 0.77, 9.22], [9.98, 3.34, 10.12], [7.75, 2.07, 11.05], [5.54, 0.76, 11.97], [9.99, 3.33, 12.7], [7.8, 1.92, 13.91], [10.05, 3.1, 15.15], [5.63, 0.52, 15.83], [7.85, 1.79, 16.78], [10.07, 3.09, 17.72], [5.62, 0.51, 18.6], [7.85, 1.79, 19.5], [10.08, 3.08, 20.42], [5.62, 0.51, 21.33], [7.85, 1.79, 22.24], [10.08, 3.08, 23.15], [5.62, 0.52, 24.04], [7.85, 1.79, 24.97], [9.97, 5.92, 2.86], [7.75, 4.63, 3.79], [12.2, 7.21, 4.67], [9.97, 5.92, 5.58], [7.74, 4.63, 6.5], [12.2, 7.21, 7.4], [9.97, 5.92, 8.32], [7.75, 4.63, 9.22], [12.21, 7.2, 10.1], [9.97, 5.92, 11.05], [7.75, 4.63, 12.0], [12.21, 7.19, 12.68], [10.03, 5.78, 13.91], [12.3, 6.95, 15.12], [7.84, 4.36, 15.86], [10.08, 5.66, 16.78], [12.3, 6.95, 17.7], [7.85, 4.37, 18.6], [10.08, 5.66, 19.5], [12.31, 6.94, 20.42], [7.85, 4.37, 21.33], [10.08, 5.65, 22.24], [12.31, 6.94, 23.15], [7.85, 4.37, 24.04], [10.08, 5.65, 24.97], [3.37, 0.96, 15.22]]}, "run_times": ["search for forms and paths on the learned potential PET-MAD, 12 runs (120 to 129 atoms): 2 to 280 s each on 8 vCPUs (AMD EPYC, Intel Xeon).", "search for forms and paths on the learned potential PET-MAD (121 atoms): 1,893 s on 16 vCPUs (AMD EPYC).", "r²SCAN relaxations of forms, paths and saddles in the DFT code, 21 runs (120 to 129 atoms): 92 to 2,256 s each on 8 vCPUs (AMD EPYC, Intel Xeon).", "r²SCAN single point, with a search for lower electronic states, in the DFT code, 17 runs (120 to 121 atoms): 44 to 65 s each on one H100.", "PBEsol stresses of the perfect crystal, for its lattice, in the DFT code (1 atoms): 5 s on 16 vCPUs (AMD EPYC).", "PBEsol single point, with a search for lower electronic states, in the DFT code, 7 runs (120 to 121 atoms): 23 to 49 s each on one H100.", "RPBE stresses of the perfect crystal, for its lattice, in the DFT code (1 atoms): 4 s on 16 vCPUs (AMD EPYC).", "RPBE single point, with a search for lower electronic states, in the DFT code, 7 runs (120 to 121 atoms): 26 to 41 s each on one H100.", "r²SCAN relaxations of forms, paths and saddles in the DFT code, in which at least one calculation stopped for want of memory, 3 runs: 544 to 719 s each on 8 vCPUs (AMD EPYC, Intel Xeon).", "r²SCAN relaxations of forms, paths and saddles in the DFT code, 3 runs (121 atoms): 325 to 920 s each on 16 vCPUs (AMD EPYC, Intel Xeon).", "r²SCAN single point, with a search for lower electronic states, in the DFT code, 2 runs (128 atoms): 387 to 476 s each on 16 vCPUs (AMD EPYC).", "PBEsol single point, with a search for lower electronic states, in the DFT code, 3 runs (128 to 129 atoms): 30 to 31 s each on one H200.", "RPBE single point, with a search for lower electronic states, in the DFT code, 3 runs (128 to 129 atoms): 20 to 23 s each on one H200.", "r²SCAN single point, with a search for lower electronic states, in the DFT code, 2 runs (129 atoms): 32 to 33 s each on one H200.", "PBEsol single point, with a search for lower electronic states, in the DFT code (128 atoms): 217 s on 16 vCPUs (AMD EPYC).", "RPBE single point, with a search for lower electronic states, in the DFT code (128 atoms): 160 s on 16 vCPUs (AMD EPYC)."]}